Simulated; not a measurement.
{"formula": "Li4Cd2Sn", "space_group": "R-3m", "property": "plasma frequency and Fermi velocity", "method": {"name": "r²SCAN", "program": "The DFT code and BoltzTraP2 26.3.1", "known_error": "In our tests on 28 metals, its plasma frequencies missed the measured ones by 13% in the median and were mostly too high, most of all in the magnets Fe and FeSn, at 1.7 and 2.6 times the measured."}, "notes": ["BoltzTraP2 interpolated the bands from 168 irreducible k-points. The sums over the Fermi surface are at 300 K, without spin–orbit coupling. The plasma frequency is Drude's, unscreened. All electrons are taken to have one mean free path λ, which isn't calculated. Correlations that make electrons heavier are left out."], "values": {"plasma_frequency_eV": 5.01, "rms_fermi_velocity_1e5_m_per_s": 9.04, "resistivity_times_mean_free_path_1e-16_ohm_m2": 18.4, "lowest_plasma_frequency_eV": 3.8, "highest_plasma_frequency_eV": 5.52, "resistivity_times_mean_free_path_along_best_axis_1e-16_ohm_m2": 15.3, "resistivity_times_mean_free_path_along_worst_axis_1e-16_ohm_m2": 31.1}, "structure": {"cell": {"a": 4.711, "c": 20.22}, "sites": [["Li", "6c", 0, 0, 0.2838], ["Li", "6c", 0, 0, 0.4235], ["Cd", "6c", 0, 0, 0.1428], ["Sn", "3a", 0, 0, 0]], "relaxed_in": "r²SCAN", "starting_structure": "a guess, made by putting other elements into another crystal's structure, and relaxing or resizing it with learned potentials"}, "ground_state": {"method": "r²SCAN", "program": "dft", "energy_above_hull_meV_per_atom": 2, "magnetic_order": "none"}, "notes_on_the_results": {"notes": ["The plasma frequency is 5.52 eV in the ab plane and 3.80 along c, with a root mean square of 5.01. On their own k-mesh, these sums have 0.22 states per eV and atom at the Fermi level.", "The resistivity times λ is 15.3 × 10⁻¹⁶ Ω m² in the ab plane and 31.1 along c, with a harmonic mean of 18.4."]}, "run_times": {"this_property": ["r²SCAN single point with band energies, 2 runs (7 atoms, 392 k-points): 9 s (bands at 72 k-points) and 18 s (bands at 168 k-points) on 4 vCPUs (Intel Xeon).", "r²SCAN single point with band energies (7 atoms, 392 k-points, bands at 320 k-points): 6 s on 16 vCPUs (Intel Xeon).", "BoltzTraP2, band interpolation and Boltzmann transport, 2 runs (7 atoms): 12 s (4 bands, 72 irreducible k-points) and 12 s (5 bands, 168 irreducible k-points) on 4 vCPUs (Intel Xeon).", "Together these used 5.0 vCPU-minutes."]}}